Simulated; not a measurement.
{"formula": "Cs2EuI2Cl2", "space_group": "I4/mmm", "property": "orbital make-up of the electronic states", "method": {"name": "r²SCAN+rVV10, with Löwdin's projections of the states", "program": "our DFT code", "known_error": "In our tests on 61 crystals, our DFT code and VASP agreed within 0.05 eV on a centre and 1 point on a share nine times in ten, but another choice of orbitals often changes a share by 10 to 60% of itself, and typically moves a centre by 0.1 eV, or by 0.3 for an early metal's d and 0.7 for a metal's p."}, "notes": ["Our DFT code projects the states on free atoms' orbitals, made orthogonal by Löwdin's method, and our own script averages over energy, so counts and shares are approximate.", "A shell's centre is the mean energy of the middle 80% of its filled states, over all its element's atoms, and its marks are the means around their 10% and 90% points. Its count includes its share of the bonds, so a formally empty shell has one too.", "Energies are from the valence-band top, and states are counted down to −12 eV, or −17 for Cs 5p, Eu 5d, I 5p and Cl 3p. A shell may have gaps between its marks, so its centre is a mean and needn't be a level. Weight in a distant band can pull a mark far out, and the centre too.", "The shares of the highest filled and the lowest empty state are means over any states that are degenerate with them. Those within 0.3 eV can differ, since a flatter band nearby can outweigh that state.", "The rest of the states lies in shells that aren't named, such as most elements' outer s, or in no orbital, as between the atoms. Most metals' empty p shells aren't projected on, so their neighbours' counts and shares take in part of that weight.", "The empty d shell of Cs isn't projected on, so the other atoms' shares take in part of that weight.", "The d shell of Eu is wide enough to take in part of the neighbours' states, so its weight in the filled states can be too high.", "These states are calculated without spin–orbit coupling, which would split Cs 5p, Eu 4f and I 5p.", "The remaining notes are on the crystal's structure and ground state.", "r²SCAN can make the volume of a compound of divalent Eu 5% too small.", "r²SCAN puts europium's filled 4f states too high, so the real gap may be much wider than r²SCAN's.", "With spin–orbit coupling a gap in r²SCAN+rVV10 is usually too narrow, so it needn't be nearer the real one than the gap without.", "r²SCAN+rVV10 can choose the wrong magnetic order, or give one to a crystal that really has none."], "caution": "The crystal's structure or ground state is in some doubt; see the notes after the results.", "structure": {"cell": {"a": 5.589, "c": 19.017}, "sites": [["Cs", "4e", 0, 0, 0.3686], ["Eu", "2a", 0, 0, 0], ["I", "4e", 0, 0, 0.1688], ["Cl", "4c", 0, 0.5, 0]], "relaxed_in": "r²SCAN+rVV10", "starting_structure": "a guess, made by putting other elements into another crystal's structure, and relaxing or resizing it with learned potentials"}, "values": {"filled_shells": {"Cs 5p": {"electrons_per_atom": 6.0, "centre_eV": -10.15, "lower_mark_eV": -10.2, "upper_mark_eV": -10.1}, "Eu 5d": {"electrons_per_atom": 1.1, "centre_eV": null, "lower_mark_eV": null, "upper_mark_eV": -3.7}, "Eu 4f": {"electrons_per_atom": 7.0, "centre_eV": -0.12, "lower_mark_eV": -0.2, "upper_mark_eV": -0.1}, "I 5p": {"electrons_per_atom": 5.6, "centre_eV": -3.68, "lower_mark_eV": -4.2, "upper_mark_eV": -3.4}, "Cl 3p": {"electrons_per_atom": 5.5, "centre_eV": -5.45, "lower_mark_eV": -6.1, "upper_mark_eV": -4.9}}, "shares_within_0.3_eV_of_the_valence_band_top_percent": {"Eu 4f": 99}, "shares_within_0.3_eV_of_the_conduction_band_bottom_percent": {"Eu 5d": 87, "Cl 3p": 1, "the rest": 11}, "shares_of_the_highest_filled_state_percent": {"Eu 4f": 97, "Cl 3p": 3}, "shares_of_the_lowest_empty_state_percent": {"Eu 5d": 91, "the rest": 9}, "other_spins_edge_below_the_valence_band_top_eV": 3.29, "other_spins_edge_above_the_conduction_band_bottom_eV": 0.34, "top_and_bottom_have_opposite_spins": false}, "ground_state": {"method": "r²SCAN+rVV10", "program": "our DFT code", "energy_above_hull_meV_per_atom": 19, "magnetic_order": "ferromagnetic", "kind_of_order_is_decided_in_this_method": false}, "notes_on_the_results": {"notes": ["Part of Eu 5d lies far down, among the s bands, which pull its lower mark down to −11.4 eV, and can pull its centre too, which comes out at −5.59 eV, so neither is given as a value.", "The highest energy at which Cs 5p holds most of the states is −10.05 eV, and the next band begins 3.30 eV above that.", "The remaining notes are on the crystal's structure and ground state.", "The magnetic order is undecided, since the lowest states are too close to rank with confidence."]}, "run_times": {"this_property": ["Our DFT code, r²SCAN+rVV10 single point with density of states (7 atoms, 5×5×5 k-mesh, 11×11×11 k-mesh for the density of states, spin-polarised): 58 s on 16 vCPUs (Intel Xeon)."]}}